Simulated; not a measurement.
{"series": "Defects on a site of Cu in cuprite Cu2O, at the charge 0", "what_changes": "the guest", "about": "These values are gathered from the members' own records, and the series may have further members that aren't given here. A pair of members is compared in the methods that have both. The methods disagree on it if two put it in opposite orders, each by more than any stated margin, and it's otherwise too close to tell if one is within that margin. Signs are counted likewise. A percentage is null where the mean size is within the margin. Agreement between methods doesn't show that they're right.", "quantities": [{"quantity": "the relaxation volume, in Å³", "methods_and_checks": ["Plane-wave PAW DFT, from supercells' stresses, with each method on its own lattice. Against measurements, and as a share of their mean size, HSE06 missed the volumes of 12 dopants in Si, Ge, GaAs and diamond by 20% on average, the pressure shifts of 16 levels in Si, Ge, GaAs and InP by 19%, and the traceless dipoles of 6 defects in Si and diamond by 26%, with every clear sign right. Most of those levels' shifts are largely the band's own. No other host was checked, and so no oxide or nitride."], "members": [{"member": "Mg on a site of Cu", "HSE06": -7.8, "DD-r²SCAN": -9.9, "r²SCAN": -11.1}, {"member": "Na on a site of Cu", "HSE06": 7.6, "DD-r²SCAN": 7.4, "r²SCAN": 7.6}, {"member": "Zn on a site of Cu", "HSE06": 3.7, "DD-r²SCAN": 2.3, "r²SCAN": 1.8, "HSEsol": 2.8}], "agreement": {"margin": 0.7, "all methods": {"on_each_member's_sign": {"agree": 3, "disagree": 0}, "on_each_pair's_order": {"agree": 3, "disagree": 0}}, "DD-r²SCAN against HSE06": {"on_each_member's_sign": {"agree": 3, "disagree": 0}, "on_each_pair's_order": {"agree": 3, "disagree": 0}, "mean_difference": -1.23, "mean_absolute_difference_as_percent_of_the_mean_size": 19.4, "mean_absolute_difference_in_changes_between_members_as_percent_of_their_mean_size": 12.3}, "r²SCAN against HSE06": {"on_each_member's_sign": {"agree": 3, "disagree": 0}, "on_each_pair's_order": {"agree": 3, "disagree": 0}, "mean_difference": -1.73, "mean_absolute_difference_as_percent_of_the_mean_size": 27.2, "mean_absolute_difference_in_changes_between_members_as_percent_of_their_mean_size": 21.4}}}]}